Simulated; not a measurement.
{"material": "R-3m PdCoO₂(0001) on P6₃/mmc MoSe₂(0001)", "family": "metals on semiconductors and insulators", "design": {"substrate": "MoSe2", "film": "PdCoO2", "fit": 1}, "method": "One abrupt interface between two stoichiometric slabs in vacuum, at 0 K, with the film strained to the substrate. Indices are on the axes of each space group's standard setting. Each crystal was relaxed beforehand in r²SCAN+rVV10 in VASP. The learned potential PET-MAD ranked its faces and endings, and with D3 chose the arrangement, and but for magnetic metals and some other magnets set the film's thinning and inner displacements and each slab's far face, which DFT holds as they are. r²SCAN+rVV10 in our DFT code (PAW, 480 eV, dipole correction) relaxed up to 6 Å on each side of the interface, and the same atoms of each slab alone, for up to three pairs of endings. The values are those of the pair with the highest work of separation less the cost of its two cuts, which is the potential's less what the bare slabs gain in DFT. Band edges are those of the unstrained bulk crystals in HSE06, plus any spin–orbit shift from r²SCAN in VASP, lined up by the atoms' potentials in each slab's middle, and followed to the interface along any field there.", "check_against_measurements": {"summary": "The barriers were compared with published measurements on 249 pairs, whatever face was measured and with a pair's two barriers related by its measured gap, and were 0.45 eV off for electrons and 0.53 for holes (root mean square), with the largest misses on wide gaps. Their differences between two substrates under one metal beat predicting none, though for electrons only narrowly without the gaps of over 5 eV, but those between two metals on one substrate didn't: they were 0.44 eV off against 0.38, though 70% of those measured at 0.2 eV or more had the right sign. The works were compared with those of 62 pairs, mostly from liquid drops on ceramics or glass and then raised by 28% (the median by which the solid metals' calculated surface energies exceed their liquids' measured surface tensions), and were 0.76 J/m² too high on average, most of all on nitrides, SiC and diamond, and their differences were worse than predicting none (1.04 against 0.54 J/m²). The dipole is unchecked. Where two metals' barriers were calculated to differ by 0.65 eV or more, the measured difference was typically a third of that, so a ranking of metals is the calculation's, and may not hold in real contacts. The 25 electron barriers that were calculated at 0.6 eV or less, with 1.5 eV or more for holes, were 0.5 eV too low on average. About a fifth of the library was added after this comparison: most of its magnets, ordered alloys and semimetals, every crystal of over 24 atoms, and those with Pr, Nd or a noble gas. Eleven electron barriers with those metals, seven of them Cr's, were then 0.77 eV off, or 0.43 without Cr on BN, which was 2.2 eV too low. Three more were stopped unfinished.", "properties": {"electron barrier": {"bar": "missed, with an error in a change of substrate of 0.63 eV, against a bar of 0.40 and 1.31 for predicting no change", "least_change_taken_as_resolved": "0.65 eV"}, "hole barrier": {"bar": "missed, with an error in a change of substrate of 0.80 eV, against a bar of 0.40 and 1.71 for predicting no change", "least_change_taken_as_resolved": "0.8 eV"}}, "failed": {"a barrier's change between two metals on one substrate": "an error of 0.44 eV, against a bar of 0.40 and 0.38 for predicting no change", "work of separation": "an error in a change of 1.04 J/m², against a bar of 0.45 and 0.54 for predicting no change"}}, "known_limit": "Against measurements of liquid metals on crystals with a gap, this method's works of separation did worse than predicting no change. They are those of ideal, clean faces, and can be many times the measured ones, above all on diamond, SiC and nitrides.", "warnings": ["Nothing tests how far the two crystals would react in time, or whether this interface could be grown. Other faces, endings or oxygen contents can give very different values."], "substrate": {"formula": "MoSe2", "space_group": "P6_3/mmc", "lattice_lengths_A": [3.31, 3.31, 13.126], "face": "(0001)", "cells_in_the_ending": 1, "outer_planes_before_relaxing": "Se, Mo at 1.7 Å", "on_the_relaxed_bare_face": "each element's outermost atom lies at a depth of 0.0 Å for Se and 1.7 Å for Mo", "hse06_gap_eV": 1.4, "r2scan_rvv10_gap_without_spin_orbit_coupling_eV": 1.0, "spin_orbit_coupling_included": true, "bare_ionisation_energy_eV": 5.4, "bare_electron_affinity_eV": 4.0}, "film": {"formula": "PdCoO2", "space_group": "R-3m", "lattice_lengths_A": [2.817, 2.817, 17.74], "face": "(0001)", "cells_in_the_ending": 1, "outer_planes_before_relaxing": "Pd, O at 2.0 Å, Co at 3.0 Å", "on_the_relaxed_bare_face": "each element's outermost atom lies at a depth of 0.0 Å for Pd, 2.0 Å for O and 3.0 Å for Co", "note": "The lattice lengths are the unstrained crystal's, and the bare levels the strained film's.", "bare_work_function_eV": 4.4}, "fit": "4 cells of PdCoO₂(0001) on 3 of MoSe₂(0001), with [11-20] along [1-100], in 28.5 Å² and 68 atoms; the film is strained by +1.8% and +1.8% in the plane and −0.4% along its normal", "values": {"electron_barrier_eV": 0.51, "hole_barrier_eV": 0.89, "work_of_separation_J_per_m2": 2.13, "shortest_distance_across_A": 2.38, "interface_dipole_eV": -0.11}, "standard_errors": {}, "definitions": {"electron_barrier_eV": "The substrate's conduction edge less the Fermi level.", "hole_barrier_eV": "The Fermi level less the substrate's valence edge.", "work_of_separation_J_per_m2": "The energy to part the interface into two relaxed slabs, with the film still strained.", "shortest_distance_across_A": "The shortest distance between an atom of the substrate and one of the film.", "interface_dipole_eV": "How far joining raises the film's levels against the substrate's, from where a common vacuum level puts them."}, "search": ["the learned potential PET-MAD, with D3's dispersion, relaxed 32 placings of 2 pairs of endings, and has a work of separation of 2.20 J/m² for this one", "MoSe₂ ends, before relaxing and in one cell of its face, in Se, Mo at 1.7 Å", "PdCoO₂ ends, before relaxing and in one cell of its face, in Pd, O at 2.0 Å, Co at 3.0 Å"], "other_endings": [], "bonding": "shortest distance across 2.38 Å (Pd–Se, the film's atom first); contacts within 1.17 times their covalent radii and 0.7 Å of both atoms' shortest: Pd–Se 14.1 per nm² at 2.38–2.52 Å", "structure": {"cell_A": [[0.0, 5.733, 0.0], [-4.965, -2.867, 0.0], [0.0, 0.0, 50.4]], "symbols": "Se Mo Se Se Mo Se Se Mo Se Se Mo Se Se Mo Se Se Mo Se Se Mo Se Se Mo Se Se Mo Se Se Mo Se Se Mo Se Se Mo Se O Co O Pd O Co O Pd O Co O Pd O Co O Pd O Co O Pd O Co O Pd O Co O Pd O Co O Pd", "substrate_atoms": 36, "positions_from_the_learned_potential_A": [[-1.65, 0.96, 7.7], [-3.31, 1.91, 9.35], [-1.65, 0.95, 11.0], [-3.31, 1.91, 14.29], [-1.66, 0.96, 15.95], [-3.31, 1.91, 17.61], [-1.66, 0.96, 20.85], [-3.31, 1.91, 22.51], [-1.66, 0.96, 24.17], [-3.35, 1.91, 27.42], [-1.67, 0.97, 29.06], [-3.3, 1.93, 30.7], [-3.31, 3.82, 7.7], [-4.96, -0.96, 9.35], [-3.31, 3.82, 11.0], [0.0, 1.91, 14.29], [-3.31, -1.91, 15.95], [0.0, 1.91, 17.61], [-3.31, -1.91, 20.85], [0.0, 1.91, 22.51], [-3.31, -1.91, 24.17], [-0.03, 1.93, 27.41], [-3.35, -1.9, 29.06], [-0.03, 1.87, 30.79], [-4.96, 0.96, 7.7], [-1.65, 4.78, 9.35], [-4.96, 0.95, 11.0], [-1.66, 4.78, 14.29], [0.0, 3.82, 15.95], [-1.66, 4.78, 17.61], [0.0, 3.82, 20.85], [-1.66, 4.78, 22.51], [0.0, 3.82, 24.17], [-1.67, -0.95, 27.42], [-0.03, 3.82, 29.08], [-1.72, -0.94, 30.7], [-4.18, 1.89, 42.7], [-0.04, 0.46, 41.86], [-0.87, 1.89, 40.89], [-0.87, 1.89, 38.93], [-0.87, 1.89, 36.92], [-4.18, 1.89, 35.99], [-0.04, 0.45, 35.07], [-0.04, 0.56, 33.0], [-4.18, -0.98, 42.7], [-0.04, 3.32, 41.86], [-0.87, 4.76, 40.89], [-0.87, 4.76, 38.93], [-0.87, 4.76, 36.93], [-4.18, -0.97, 35.99], [-0.04, 3.34, 35.06], [-0.04, 3.2, 33.0], [-1.7, 3.32, 42.7], [-2.53, -0.97, 41.86], [-3.35, 0.46, 40.89], [-3.35, 0.46, 38.93], [-3.35, 0.46, 36.93], [-1.7, 3.33, 35.99], [-2.53, -0.97, 35.05], [-2.37, -0.97, 33.02], [-1.7, 0.46, 42.7], [-2.53, 1.89, 41.86], [-3.35, 3.33, 40.89], [-3.35, 3.32, 38.93], [-3.35, 3.33, 36.93], [-1.7, 0.46, 35.99], [-2.52, 1.89, 35.05], [-2.67, 1.9, 33.01]], "relaxed_positions_A": [[-1.65, 0.96, 7.7], [-3.31, 1.91, 9.35], [-1.65, 0.95, 11.0], [-3.31, 1.91, 14.29], [-1.66, 0.96, 15.95], [-3.31, 1.91, 17.61], [-1.66, 0.96, 20.85], [-3.31, 1.91, 22.51], [-1.66, 0.96, 24.17], [-3.34, 1.92, 27.42], [-1.66, 0.98, 29.06], [-3.3, 1.93, 30.7], [-3.31, 3.82, 7.7], [-4.96, -0.96, 9.35], [-3.31, 3.82, 11.0], [0.0, 1.91, 14.29], [-3.31, -1.91, 15.95], [0.0, 1.91, 17.61], [-3.31, -1.91, 20.85], [0.0, 1.91, 22.51], [-3.31, -1.91, 24.17], [-0.03, 1.94, 27.4], [-3.35, -1.89, 29.06], [-0.03, 1.86, 30.81], [-4.96, 0.96, 7.7], [-1.65, 4.78, 9.35], [-4.96, 0.95, 11.0], [-1.66, 4.78, 14.29], [0.0, 3.82, 15.95], [-1.66, 4.78, 17.61], [0.0, 3.82, 20.85], [-1.66, 4.78, 22.51], [0.0, 3.82, 24.17], [-1.67, -0.94, 27.41], [-0.03, 3.82, 29.07], [-1.72, -0.94, 30.7], [-4.17, 1.89, 42.68], [-0.04, 0.45, 41.84], [-0.86, 1.89, 40.88], [-0.86, 1.89, 38.91], [-0.86, 1.89, 36.92], [-4.17, 1.89, 35.98], [-0.03, 0.44, 35.05], [-0.04, 0.55, 32.96], [-4.17, -0.98, 42.68], [-0.04, 3.32, 41.84], [-0.86, 4.75, 40.88], [-0.86, 4.75, 38.91], [-0.86, 4.75, 36.92], [-4.18, -0.98, 35.98], [-0.03, 3.33, 35.04], [-0.04, 3.17, 32.97], [-1.69, 3.32, 42.68], [-2.52, -0.98, 41.84], [-3.34, 0.45, 40.88], [-3.35, 0.45, 38.91], [-3.35, 0.45, 36.92], [-1.69, 3.32, 35.98], [-2.52, -0.98, 35.04], [-2.34, -0.97, 33.01], [-1.69, 0.45, 42.68], [-2.52, 1.89, 41.84], [-3.34, 3.32, 40.88], [-3.35, 3.32, 38.91], [-3.34, 3.32, 36.92], [-1.69, 0.45, 35.98], [-2.52, 1.89, 35.04], [-2.7, 1.9, 33.01]], "largest_force_eV_per_A": 0.016}, "run_times": ["structure search with the learned potential PET-MAD and D3 (68 atoms): 113 s on 16 vCPUs (AMD EPYC).", "r²SCAN+rVV10 potentials and edges of a bulk crystal in our DFT code (6 atoms): 5 s on 16 vCPUs (AMD EPYC).", "HSE06 band edges of a bulk crystal in our DFT code (6 atoms): 9 s on 16 vCPUs (AMD EPYC).", "r²SCAN+rVV10 relaxation of a slab in our DFT code, 3 runs (32 to 68 atoms): 55 to 240 s each on 16 vCPUs (AMD EPYC).", "r²SCAN+rVV10 single point of a slab in our DFT code, 3 runs (32 to 68 atoms): 50 to 318 s each on 16 vCPUs (AMD EPYC)."]}